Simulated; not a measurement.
{"series": "Solutes and the host's own atoms diffusing along the Σ11 (332)[1-10] symmetric tilt boundary of Cu (fcc)", "what_changes": "the moving element", "about": "These values are gathered from the members' own records, and the series may have further members that aren't given here. A pair of members is compared in the methods that have both. The methods disagree on it if two put it in opposite orders, each by more than any stated margin, and it's otherwise too close to tell if one is within that margin. Signs are counted likewise. A percentage is null where the mean size is within the margin. Agreement between methods doesn't show that they're right.", "quantities": [{"quantity": "activation energy in the easiest direction, in eV", "methods_and_checks": [{"for": ["H", "C", "N", "O", "Mg", "Al", "Si", "P", "S", "Cl", "Ti", "Ni", "Cu's own atoms", "Zn", "Zr", "Ru", "Ag", "Ta"], "about": "r²SCAN forms and saddles in the DFT code, from a learned potential's search, with the other methods as single points on those structures, scaled to their own lattices. They're at 0 K, with one defect in a small periodic cell. Each activation energy counts from the lowest state in its own cell, so a boundary that binds the mover can have a higher one than the crystal and still carry more. H, B, C, N and O were made to travel only as interstitials. This sort missed its lab check, of activation energies in metals. Differences between guests in one metal were off by 0.41 eV, or 148% of their measured size. Differences between metals' self-diffusion were off by 0.50 eV, or 54% of their measured size. Most guests' measurements are of the triple product, which includes segregation, and were compared with the route's top over the guest in the perfect crystal. The median of three of our higher-energy boundaries stood for a polycrystal. Each was taken in its easiest direction, though a real polycrystal needs the harder ones too."}, {"for": ["Mn", "Co"], "about": "r²SCAN forms and saddles in the DFT code, from a learned potential's search, with the other methods as single points on those structures, scaled to their own lattices. They're at 0 K, with one defect in a small periodic cell. Each activation energy counts from the lowest state in its own cell, so a boundary that binds the mover can have a higher one than the crystal and still carry more. H, B, C, N and O were made to travel only as interstitials. This sort missed its lab check, of activation energies in metals. Differences between guests in one metal were off by 0.41 eV, or 148% of their measured size. Differences between metals' self-diffusion were off by 0.50 eV, or 54% of their measured size. Most guests' measurements are of the triple product, which includes segregation, and were compared with the route's top over the guest in the perfect crystal. The median of three of our higher-energy boundaries stood for a polycrystal. Each was taken in its easiest direction, though a real polycrystal needs the harder ones too."}], "members": [{"member": "H", "r²SCAN": 0.08, "PBEsol": 0.11, "RPBE": 0.07}, {"member": "C", "r²SCAN": 0.74, "PBEsol": 0.78, "RPBE": 0.59}, {"member": "N", "r²SCAN": 0.47, "PBEsol": 0.47, "RPBE": 0.32}, {"member": "O", "r²SCAN": 0.28, "PBEsol": 0.29, "RPBE": 0.2}, {"member": "Mg", "r²SCAN": 1.17, "PBEsol": 1.22, "RPBE": 1.0}, {"member": "Al", "r²SCAN": 1.22, "PBEsol": 1.27, "RPBE": 1.03}, {"member": "Si", "r²SCAN": 1.03, "PBEsol": 1.05, "RPBE": 0.86}, {"member": "P", "r²SCAN": 0.78, "PBEsol": 0.82, "RPBE": 0.64}, {"member": "S", "r²SCAN": 0.63, "PBEsol": 0.65, "RPBE": 0.53}, {"member": "Cl", "r²SCAN": 0.87, "PBEsol": 0.92, "RPBE": 0.74}, {"member": "Ti", "r²SCAN": 1.28, "PBEsol": 1.35, "RPBE": 1.14}, {"member": "Mn", "r²SCAN": 1.19, "PBEsol": 1.35, "RPBE": 1.07}, {"member": "Co", "r²SCAN": 1.32, "PBEsol": 1.38, "RPBE": 1.16}, {"member": "Ni", "r²SCAN": 1.28, "PBEsol": 1.32, "RPBE": 1.12}, {"member": "Cu's own atoms", "r²SCAN": 1.15, "PBEsol": 1.19, "RPBE": 0.98}, {"member": "Zn", "r²SCAN": 1.2, "PBEsol": 1.26, "RPBE": 1.02}, {"member": "Zr", "r²SCAN": 1.38, "PBEsol": 1.43, "RPBE": 1.22}, {"member": "Ru", "r²SCAN": 1.63, "PBEsol": 1.83, "RPBE": 1.45}, {"member": "Ag", "r²SCAN": 1.19, "PBEsol": 1.27, "RPBE": 1.02}, {"member": "Ta", "r²SCAN": 1.41, "PBEsol": 1.5, "RPBE": 1.26}], "agreement": {"margin": 0.05, "PBEsol against r²SCAN": {"on_each_member's_sign": {"agree": 20, "disagree": 0}, "on_each_pair's_order": {"agree": 165, "disagree": 0, "too_close_to_tell": 25}, "mean_difference": 0.058, "mean_absolute_difference_as_percent_of_the_mean_size": 5.7, "mean_absolute_difference_in_changes_between_members_as_percent_of_their_mean_size": 10.6}, "RPBE against r²SCAN": {"on_each_member's_sign": {"agree": 20, "disagree": 0}, "on_each_pair's_order": {"agree": 169, "disagree": 0, "too_close_to_tell": 21}, "mean_difference": -0.144, "mean_absolute_difference_as_percent_of_the_mean_size": 14.2, "mean_absolute_difference_in_changes_between_members_as_percent_of_their_mean_size": 9.4}}}, {"quantity": "segregation energy of the lowest state, in eV (negative where it's bound)", "methods_and_checks": [{"for": ["H", "C", "N", "O", "Mg", "Al", "Si", "P", "S", "Cl", "Ti", "Ni", "Zn", "Zr", "Ru", "Ag", "Ta"], "about": "r²SCAN forms and saddles in the DFT code, from a learned potential's search, with the other methods as single points on those structures, scaled to their own lattices. They're at 0 K, with one defect in a small periodic cell. Each activation energy counts from the lowest state in its own cell, so a boundary that binds the mover can have a higher one than the crystal and still carry more. H, B, C, N and O were made to travel only as interstitials. This sort missed its lab check, of activation energies in metals. Differences between guests in one metal were off by 0.41 eV, or 148% of their measured size. Differences between metals' self-diffusion were off by 0.50 eV, or 54% of their measured size. Most guests' measurements are of the triple product, which includes segregation, and were compared with the route's top over the guest in the perfect crystal. The median of three of our higher-energy boundaries stood for a polycrystal. Each was taken in its easiest direction, though a real polycrystal needs the harder ones too."}, {"for": ["Mn", "Co"], "about": "r²SCAN forms and saddles in the DFT code, from a learned potential's search, with the other methods as single points on those structures, scaled to their own lattices. They're at 0 K, with one defect in a small periodic cell. Each activation energy counts from the lowest state in its own cell, so a boundary that binds the mover can have a higher one than the crystal and still carry more. H, B, C, N and O were made to travel only as interstitials. This sort missed its lab check, of activation energies in metals. Differences between guests in one metal were off by 0.41 eV, or 148% of their measured size. Differences between metals' self-diffusion were off by 0.50 eV, or 54% of their measured size. Most guests' measurements are of the triple product, which includes segregation, and were compared with the route's top over the guest in the perfect crystal. The median of three of our higher-energy boundaries stood for a polycrystal. Each was taken in its easiest direction, though a real polycrystal needs the harder ones too."}], "members": [{"member": "H", "r²SCAN": -0.18, "PBEsol": -0.17, "RPBE": -0.13}, {"member": "C", "r²SCAN": -0.93, "PBEsol": -0.96, "RPBE": -0.64}, {"member": "N", "r²SCAN": -0.72, "PBEsol": -0.75, "RPBE": -0.5}, {"member": "O", "r²SCAN": -1.0, "PBEsol": -1.06, "RPBE": -0.84}, {"member": "Mg", "r²SCAN": -0.48, "PBEsol": -0.51, "RPBE": -0.41}, {"member": "Al", "r²SCAN": -0.12, "PBEsol": -0.16, "RPBE": -0.07}, {"member": "Si", "r²SCAN": -0.21, "PBEsol": -0.21, "RPBE": -0.21}, {"member": "P", "r²SCAN": -0.57, "PBEsol": -0.54, "RPBE": -0.51}, {"member": "S", "r²SCAN": -0.68, "PBEsol": -0.63, "RPBE": -0.58}, {"member": "Cl", "r²SCAN": -0.96, "PBEsol": -0.84, "RPBE": -0.82}, {"member": "Ti", "r²SCAN": -0.31, "PBEsol": -0.32, "RPBE": -0.23}, {"member": "Mn", "r²SCAN": -0.25, "PBEsol": -0.15, "RPBE": -0.15}, {"member": "Co", "r²SCAN": 0.0, "PBEsol": 0.0, "RPBE": 0.0}, {"member": "Ni", "r²SCAN": 0.0, "PBEsol": 0.0, "RPBE": 0.0}, {"member": "Zn", "r²SCAN": -0.13, "PBEsol": -0.14, "RPBE": -0.12}, {"member": "Zr", "r²SCAN": -1.17, "PBEsol": -1.13, "RPBE": -0.9}, {"member": "Ru", "r²SCAN": -0.06, "PBEsol": -0.06, "RPBE": 0.02}, {"member": "Ag", "r²SCAN": -0.47, "PBEsol": -0.45, "RPBE": -0.39}, {"member": "Ta", "r²SCAN": -0.42, "PBEsol": -0.45, "RPBE": -0.29}], "agreement": {"margin": 0.05, "PBEsol against r²SCAN": {"on_each_member's_sign": {"agree": 17, "disagree": 0, "too_close_to_tell": 2}, "on_each_pair's_order": {"agree": 155, "disagree": 0, "too_close_to_tell": 16}, "mean_difference": 0.00684, "mean_absolute_difference_as_percent_of_the_mean_size": 7.0, "mean_absolute_difference_in_changes_between_members_as_percent_of_their_mean_size": 11.8}, "RPBE against r²SCAN": {"on_each_member's_sign": {"agree": 16, "disagree": 0, "too_close_to_tell": 3}, "on_each_pair's_order": {"agree": 155, "disagree": 0, "too_close_to_tell": 16}, "mean_difference": 0.0995, "mean_absolute_difference_as_percent_of_the_mean_size": 21.8, "mean_absolute_difference_in_changes_between_members_as_percent_of_their_mean_size": 22.5}}}, {"quantity": "activation energy in the easiest direction less the perfect crystal's, in eV", "methods_and_checks": [{"for": ["H", "C", "N", "O", "Mg", "Al", "Si", "P", "S", "Cl", "Ti", "Ni", "Cu's own atoms", "Zn", "Zr", "Ru", "Ag", "Ta"], "about": "r²SCAN forms and saddles in the DFT code, from a learned potential's search, with the other methods as single points on those structures, scaled to their own lattices. They're at 0 K, with one defect in a small periodic cell. Each activation energy counts from the lowest state in its own cell, so a boundary that binds the mover can have a higher one than the crystal and still carry more. H, B, C, N and O were made to travel only as interstitials. This sort missed its lab check, of activation energies in metals. Differences between guests in one metal were off by 0.41 eV, or 148% of their measured size. Differences between metals' self-diffusion were off by 0.50 eV, or 54% of their measured size. Most guests' measurements are of the triple product, which includes segregation, and were compared with the route's top over the guest in the perfect crystal. The median of three of our higher-energy boundaries stood for a polycrystal. Each was taken in its easiest direction, though a real polycrystal needs the harder ones too."}, {"for": ["Mn", "Co"], "about": "r²SCAN forms and saddles in the DFT code, from a learned potential's search, with the other methods as single points on those structures, scaled to their own lattices. They're at 0 K, with one defect in a small periodic cell. Each activation energy counts from the lowest state in its own cell, so a boundary that binds the mover can have a higher one than the crystal and still carry more. H, B, C, N and O were made to travel only as interstitials. This sort missed its lab check, of activation energies in metals. Differences between guests in one metal were off by 0.41 eV, or 148% of their measured size. Differences between metals' self-diffusion were off by 0.50 eV, or 54% of their measured size. Most guests' measurements are of the triple product, which includes segregation, and were compared with the route's top over the guest in the perfect crystal. The median of three of our higher-energy boundaries stood for a polycrystal. Each was taken in its easiest direction, though a real polycrystal needs the harder ones too."}], "members": [{"member": "H", "r²SCAN": -0.28, "PBEsol": -0.29, "RPBE": -0.24}, {"member": "C", "r²SCAN": -0.42, "PBEsol": -0.42, "RPBE": -0.47}, {"member": "N", "r²SCAN": -0.61, "PBEsol": -0.61, "RPBE": -0.54}, {"member": "O", "r²SCAN": -0.32, "PBEsol": -0.28, "RPBE": -0.27}, {"member": "Mg", "r²SCAN": -0.62, "PBEsol": -0.66, "RPBE": -0.55}, {"member": "Al", "r²SCAN": -0.66, "PBEsol": -0.71, "RPBE": -0.6}, {"member": "Si", "r²SCAN": -0.79, "PBEsol": -0.82, "RPBE": -0.7}, {"member": "P", "r²SCAN": -0.72, "PBEsol": -0.82, "RPBE": -0.65}, {"member": "S", "r²SCAN": -0.84, "PBEsol": -0.96, "RPBE": -0.75}, {"member": "Cl", "r²SCAN": -0.57, "PBEsol": -0.67, "RPBE": -0.51}, {"member": "Ti", "r²SCAN": -0.59, "PBEsol": -0.62, "RPBE": -0.47}, {"member": "Mn", "r²SCAN": -0.7, "PBEsol": -0.68, "RPBE": -0.58}, {"member": "Co", "r²SCAN": -0.66, "PBEsol": -0.98, "RPBE": -0.68}, {"member": "Ni", "r²SCAN": -1.0, "PBEsol": -1.06, "RPBE": -0.85}, {"member": "Cu's own atoms", "r²SCAN": -0.81, "PBEsol": -0.88, "RPBE": -0.71}, {"member": "Zn", "r²SCAN": -0.71, "PBEsol": -0.75, "RPBE": -0.62}, {"member": "Zr", "r²SCAN": -0.18, "PBEsol": -0.24, "RPBE": -0.16}, {"member": "Ru", "r²SCAN": -0.76, "PBEsol": -0.74, "RPBE": -0.75}, {"member": "Ag", "r²SCAN": -0.61, "PBEsol": -0.65, "RPBE": -0.54}, {"member": "Ta", "r²SCAN": -0.48, "PBEsol": -0.47, "RPBE": -0.5}], "agreement": {"margin": 0.05, "PBEsol against r²SCAN": {"on_each_member's_sign": {"agree": 20, "disagree": 0}, "on_each_pair's_order": {"agree": 144, "disagree": 4, "too_close_to_tell": 42}, "mean_difference": -0.049, "mean_absolute_difference_as_percent_of_the_mean_size": 9.4, "mean_absolute_difference_in_changes_between_members_as_percent_of_their_mean_size": 33.0}, "RPBE against r²SCAN": {"on_each_member's_sign": {"agree": 20, "disagree": 0}, "on_each_pair's_order": {"agree": 141, "disagree": 0, "too_close_to_tell": 49}, "mean_difference": 0.0595, "mean_absolute_difference_as_percent_of_the_mean_size": 11.1, "mean_absolute_difference_in_changes_between_members_as_percent_of_their_mean_size": 25.6}}}, {"quantity": "activation energy of that mover's dilute flux in the easiest direction less the perfect crystal's, in eV (with the segregation energy counted)", "methods_and_checks": [{"for": ["H", "C", "N", "O", "Mg", "Al", "Si", "P", "S", "Cl", "Ti", "Ni", "Zn", "Zr", "Ru", "Ag", "Ta"], "about": "r²SCAN forms and saddles in the DFT code, from a learned potential's search, with the other methods as single points on those structures, scaled to their own lattices. They're at 0 K, with one defect in a small periodic cell. Each activation energy counts from the lowest state in its own cell, so a boundary that binds the mover can have a higher one than the crystal and still carry more. H, B, C, N and O were made to travel only as interstitials. This sort missed its lab check, of activation energies in metals. Differences between guests in one metal were off by 0.41 eV, or 148% of their measured size. Differences between metals' self-diffusion were off by 0.50 eV, or 54% of their measured size. Most guests' measurements are of the triple product, which includes segregation, and were compared with the route's top over the guest in the perfect crystal. The median of three of our higher-energy boundaries stood for a polycrystal. Each was taken in its easiest direction, though a real polycrystal needs the harder ones too."}, {"for": ["Mn", "Co"], "about": "r²SCAN forms and saddles in the DFT code, from a learned potential's search, with the other methods as single points on those structures, scaled to their own lattices. They're at 0 K, with one defect in a small periodic cell. Each activation energy counts from the lowest state in its own cell, so a boundary that binds the mover can have a higher one than the crystal and still carry more. H, B, C, N and O were made to travel only as interstitials. This sort missed its lab check, of activation energies in metals. Differences between guests in one metal were off by 0.41 eV, or 148% of their measured size. Differences between metals' self-diffusion were off by 0.50 eV, or 54% of their measured size. Most guests' measurements are of the triple product, which includes segregation, and were compared with the route's top over the guest in the perfect crystal. The median of three of our higher-energy boundaries stood for a polycrystal. Each was taken in its easiest direction, though a real polycrystal needs the harder ones too."}], "members": [{"member": "H", "r²SCAN": -0.46, "PBEsol": -0.46, "RPBE": -0.37}, {"member": "C", "r²SCAN": -1.34, "PBEsol": -1.38, "RPBE": -1.11}, {"member": "N", "r²SCAN": -1.33, "PBEsol": -1.36, "RPBE": -1.04}, {"member": "O", "r²SCAN": -1.31, "PBEsol": -1.34, "RPBE": -1.1}, {"member": "Mg", "r²SCAN": -1.1, "PBEsol": -1.18, "RPBE": -0.96}, {"member": "Al", "r²SCAN": -0.78, "PBEsol": -0.88, "RPBE": -0.67}, {"member": "Si", "r²SCAN": -1.0, "PBEsol": -1.04, "RPBE": -0.92}, {"member": "P", "r²SCAN": -1.29, "PBEsol": -1.37, "RPBE": -1.16}, {"member": "S", "r²SCAN": -1.52, "PBEsol": -1.59, "RPBE": -1.33}, {"member": "Cl", "r²SCAN": -1.53, "PBEsol": -1.52, "RPBE": -1.33}, {"member": "Ti", "r²SCAN": -0.9, "PBEsol": -0.94, "RPBE": -0.71}, {"member": "Mn", "r²SCAN": -0.94, "PBEsol": -0.83, "RPBE": -0.73}, {"member": "Co", "r²SCAN": -0.66, "PBEsol": -0.98, "RPBE": -0.68}, {"member": "Ni", "r²SCAN": -1.0, "PBEsol": -1.06, "RPBE": -0.86}, {"member": "Zn", "r²SCAN": -0.84, "PBEsol": -0.89, "RPBE": -0.74}, {"member": "Zr", "r²SCAN": -1.34, "PBEsol": -1.37, "RPBE": -1.06}, {"member": "Ru", "r²SCAN": -0.82, "PBEsol": -0.8, "RPBE": -0.73}, {"member": "Ag", "r²SCAN": -1.07, "PBEsol": -1.1, "RPBE": -0.93}, {"member": "Ta", "r²SCAN": -0.9, "PBEsol": -0.92, "RPBE": -0.8}], "agreement": {"margin": 0.05, "PBEsol against r²SCAN": {"on_each_member's_sign": {"agree": 19, "disagree": 0}, "on_each_pair's_order": {"agree": 139, "disagree": 6, "too_close_to_tell": 26}, "mean_difference": -0.0463, "mean_absolute_difference_as_percent_of_the_mean_size": 5.8, "mean_absolute_difference_in_changes_between_members_as_percent_of_their_mean_size": 21.9}, "RPBE against r²SCAN": {"on_each_member's_sign": {"agree": 19, "disagree": 0}, "on_each_pair's_order": {"agree": 142, "disagree": 0, "too_close_to_tell": 29}, "mean_difference": 0.153, "mean_absolute_difference_as_percent_of_the_mean_size": 14.6, "mean_absolute_difference_in_changes_between_members_as_percent_of_their_mean_size": 25.3}}}]}